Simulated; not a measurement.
{"title": "Ar dissolved in W, between its sites and at its vacancies", "series": ["Ar in elemental metals, at vacancies", "Ar in elemental metals, between the sites", "Light impurities in W, at vacancies", "Light impurities in W, between the sites"], "method": "Plane-wave PAW DFT in VASP 6.6.1, in a neutral periodic cell of the ideal crystal, of fixed size, with no spin–orbit coupling. The supercells have no spin, though PBEsol tested the guest's main structures for a moment. The learned potentials PET-OMat-S 1.0 and PET-MAD-S 1.6 proposed structures and shaped the optimiser's steps, and give none of the values. r²SCAN relaxed them with quicker settings: a coarse 2×2×2 k-mesh, a smearing of 0.2 eV, a cutoff of 400 eV, and softer PAW datasets, some with fewer semicore shells. Those also gave the guest's force constants, by central differences with the host held still. Its final energies are single points at 500 eV, with the recommended or harder datasets, on a 5×5×5 mesh in the coarse mesh's density (Harris's energy), extrapolated from a smearing of 0.1 eV to none. For those each structure was given any symmetry that it had within 0.1 Å, and stretched to those datasets' lattice, which was relaxed at 800 eV. r²SCAN+rVV10, PBEsol and RPBE gave single points at those structures on the coarse mesh, stretched to each one's own lattice (for r²SCAN+rVV10 only to first order, by the pressure), and take r²SCAN's correction for the mesh and its force constants. Each relaxed its own gases and elements.", "search": "Each potential relaxed the guest from starts all over the crystal and within 2.8 Å of each vacancy, and shook the lowest forms. r²SCAN screened the unlike low ones by single points, and relaxed the likeliest. A lower form can be missed, and the guest meets no other defect or guest. Twenty random cases were searched again, harder and from another seed but with the same potentials. They gave no lower interstitial, and one trap that was 0.04 eV lower. ", "definitions": "A solution energy is that of putting one guest atom in the crystal, in the lowest form found, and is positive where that costs energy. It's static unless it has the zero-point energies, of the guest and the gas alone. At a vacancy the guest may take the empty site or lie beside it, and the removed atom joins the host. A binding energy is that gained when an interstitial guest meets a vacancy that is already there. A solubility is the guests per host atom in equilibrium with 1 bar of each named gas, for an ideal gas and guests that don't meet. Above about −2 it only says how far the guest's activity must fall for the solution to be dilute, and any compound that the guest forms with the host would cap it. Values at a temperature count the guest's own harmonic vibrations and its equivalent places, but not the host's vibrations, expansion, melting or changes of phase, which can be worth a decade or two. A relaxation volume is the defect's swelling of the crystal at a fixed shape: the rise in the cell's pressure times its volume, over the bulk modulus for an even scaling of the perfect crystal. A free crystal's can differ much where the crystal is anisotropic or its atoms shift under pressure, and a small one even in sign. The strain energy is roughly what the even swelling would release, and hasn't been taken off.", "known_errors": "We found no sound measurement for this sort of guest and host, so these values are unchecked. In tests, a still finer mesh moved solution and binding energies by up to 0.07 eV (6%) in eight cases, harder datasets at 600 eV by up to 0.04 eV (1%) in six, and a self-consistent density moved five solution energies by up to 0.03 eV (1%). Seventeen metals' vacancies were within 3% of a second program's. The fine mesh's own correction can be 0.6 eV (20 to 60%), so the other methods, which borrow it, aren't wholly independent. The cell's size wasn't tested. Relaxation volumes come from the coarse mesh, and were up to 12% off for five interstitials, and probably about 20% for copper's vacancy, though one doubtful test gave 50%.", "doubts": ["Some of these results are doubtful; see the notes after them."], "host": {"name": "W", "structure": "body-centred cubic", "space_group": "Im-3m (229)", "r²SCAN lattice constants, Å": [3.173, 3.173, 3.173], "r²SCAN bulk modulus, under a uniform stretch with no relaxation, GPa": 321, "supercell": "108 sites, about 13 Å or more from their images"}, "forms": {"as an interstitial": {"solution energy, eV": {"from Ar gas": {"static": {"r²SCAN": 15.41, "r²SCAN+rVV10": 15.33, "PBEsol": 14.47, "RPBE": 15.24}, "with zero-point energies": {"r²SCAN": 15.49, "r²SCAN+rVV10": 15.41, "PBEsol": 14.55, "RPBE": 15.32}}}, "agreement": "r²SCAN, r²SCAN+rVV10, PBEsol and RPBE put the static solution energy from Ar gas from 14.47 to 15.41 eV, a spread of 6% of r²SCAN's value.", "log₁₀ of the solubility in this form": {"under Ar": {"100 °C": {"r²SCAN": -215.4, "r²SCAN+rVV10": -214.3, "PBEsol": -202.6, "RPBE": -213.0}, "400 °C": {"r²SCAN": -122.4, "r²SCAN+rVV10": -121.8, "PBEsol": -115.3, "RPBE": -121.1}, "800 °C": {"r²SCAN": -79.3, "r²SCAN+rVV10": -78.9, "PBEsol": -74.8, "RPBE": -78.4}}}, "r²SCAN's lowest form": {"form": "The guest lies 1.77 Å from the nearest site, which is one of W.", "guest's nearest atoms' distances, Å": {"W": [2.19, 2.19, 2.19, 2.19]}, "guest's Bader charge, e": -0.61, "guest's Bader volume, Å³": 11.5, "quanta of the guest's vibrations, meV": [42, 57, 57], "relaxation volume, Å³": 21.0, "strain energy of the fixed cell, eV": 0.26, "atoms around the guest (x y z from it, Å)": "W 0.00 -1.95 -1.00; W -1.95 0.00 1.00; W 0.00 1.95 -1.00; W 1.95 0.00 1.00; W 0.00 1.61 2.43; W 0.00 -1.61 2.43; W 1.61 0.00 -2.43; W -1.61 0.00 -2.43"}}, "at a vacancy": {"lone vacancy's formation energy, eV": {"r²SCAN": 3.56, "r²SCAN+rVV10": 3.71, "PBEsol": 3.41, "RPBE": 3.23}, "solution energy, with the making of the vacancy, eV": {"from Ar gas": {"static": {"r²SCAN": 10.04, "r²SCAN+rVV10": 9.91, "PBEsol": 8.94, "RPBE": 9.79}, "with zero-point energies": {"r²SCAN": 10.07, "r²SCAN+rVV10": 9.94, "PBEsol": 8.97, "RPBE": 9.82}}}, "binding energy, eV": {"static": {"r²SCAN": 8.94, "r²SCAN+rVV10": 9.13, "PBEsol": 8.94, "RPBE": 8.67}, "with zero-point energies": {"r²SCAN": 8.99, "r²SCAN+rVV10": 9.19, "PBEsol": 8.99, "RPBE": 8.72}}, "agreement": "r²SCAN, r²SCAN+rVV10, PBEsol and RPBE put the static binding energy from 8.67 to 9.13 eV, a spread of 5% of r²SCAN's value.", "log₁₀ of the vacancies per host atom that would trap half of the guests": {"100 °C": {"r²SCAN": -121.5, "r²SCAN+rVV10": -124.1, "PBEsol": -121.5, "RPBE": -117.9}, "400 °C": {"r²SCAN": -67.6, "r²SCAN+rVV10": -69.0, "PBEsol": -67.6, "RPBE": -65.6}, "800 °C": {"r²SCAN": -42.6, "r²SCAN+rVV10": -43.5, "PBEsol": -42.6, "RPBE": -41.4}}, "log₁₀ of the solubility in this form, with vacancies in equilibrium": {"under Ar": {"100 °C": {"r²SCAN": -142.1, "r²SCAN+rVV10": -140.3, "PBEsol": -127.2, "RPBE": -138.7}, "400 °C": {"r²SCAN": -81.5, "r²SCAN+rVV10": -80.5, "PBEsol": -73.3, "RPBE": -79.7}, "800 °C": {"r²SCAN": -53.4, "r²SCAN+rVV10": -52.8, "PBEsol": -48.2, "RPBE": -52.2}}}, "in r²SCAN": {"form": "The guest is on a site of W, 0.0 Å from its centre.", "guest's nearest atoms' distances, Å": {"W": [2.78, 2.78, 2.78, 2.78, 2.78, 2.78, 2.78, 2.78, 3.22, 3.22, 3.22, 3.22, 3.22, 3.22]}, "guest's Bader charge, e": -0.3, "guest's Bader volume, Å³": 13.8, "quanta of the guest's vibrations, meV": [18, 18, 18], "relaxation volume, Å³": 1.6, "strain energy of the fixed cell, eV": 0.0, "atoms around the guest (x y z from it, Å)": "W -1.61 -1.61 -1.61; W 1.61 -1.61 1.61; W -1.61 1.61 1.61; W -1.61 -1.61 1.61; W 1.61 1.61 -1.61; W 1.61 -1.61 -1.61; W -1.61 1.61 -1.61; W 1.61 1.61 1.61; W 0.00 -3.22 0.00; W -3.22 0.00 0.00; W 0.00 0.00 3.22; W 3.22 0.00 0.00; W 0.00 0.00 -3.22; W 0.00 3.22 0.00"}}}, "notes_on_the_results": {"doubts": ["The fixed cell holds 0.26 eV of strain with the lowest interstitial, and in a larger one its energy would probably be lower by half of that or more."]}, "run_times": ["a perfect crystal, relaxed in r²SCAN in VASP, 3 runs (1 atoms): 56 to 120 s each on 32 vCPUs (AMD EPYC).", "a perfect crystal, relaxed in PBEsol in VASP, 2 runs (1 atoms): 42 to 55 s each on 32 vCPUs (AMD EPYC).", "a perfect crystal, relaxed in RPBE in VASP, 2 runs (1 atoms): 82 to 168 s each on 32 vCPUs (AMD EPYC, Intel Xeon).", "a perfect crystal, relaxed in r²SCAN+rVV10 in VASP, 2 runs (1 atoms): 68 to 73 s each on 32 vCPUs (AMD EPYC).", "a reference gas, relaxed in r²SCAN in VASP, with its vibrations (1 atoms): 55 s on 16 vCPUs (AMD EPYC).", "a reference gas, relaxed in PBEsol in VASP, with its vibrations (1 atoms): 25 s on 16 vCPUs (Intel Xeon).", "a reference gas, relaxed in RPBE in VASP, with its vibrations (1 atoms): 31 s on 16 vCPUs (AMD EPYC).", "a reference gas, relaxed in r²SCAN+rVV10 in VASP, with its vibrations (1 atoms): 80 s on 16 vCPUs (Intel Xeon).", "single points in r²SCAN and r²SCAN+rVV10 in VASP, with Bader charges by critic2, and r²SCAN's levels on the fine mesh, 5 runs (107 to 109 atoms): 2,873 to 8,754 s each on 32 vCPUs (AMD EPYC, Intel Xeon).", "a PBEsol single point in VASP, on the coarse mesh, 5 runs (107 to 109 atoms): 951 to 1,577 s each on 16 vCPUs (AMD EPYC, Intel Xeon).", "a RPBE single point in VASP, on the coarse mesh, 5 runs (107 to 109 atoms): 1,051 to 2,082 s each on 16 vCPUs (AMD EPYC, Intel Xeon).", "a search for forms and paths with the learned potential PET-OMat-S 1.0, which only proposes structures (109 atoms): 646 s on 8 vCPUs (AMD EPYC).", "a search for forms and paths with the learned potential PET-MAD-S 1.6, which only proposes structures (109 atoms): 609 s on 8 vCPUs (AMD EPYC).", "the choice of the next runs, with any further paths from the learned potential PET-OMat-S 1.0, 11 runs: 1 to 10 s each on 4 vCPUs (AMD EPYC, Intel Xeon).", "a r²SCAN single point in VASP, to screen a proposed structure, 11 runs (107 to 109 atoms): 990 to 2,149 s each on 16 vCPUs (AMD EPYC, Intel Xeon).", "a r²SCAN relaxation in VASP, with the guest's force constants, 2 runs (108 to 109 atoms): 5,523 to 6,173 s each on 32 vCPUs (AMD EPYC, Intel Xeon).", "a r²SCAN search for a saddle in VASP, with the guest's force constants and a descent to its ends, 6 runs (109 atoms): 4,261 to 17,159 s each on 32 vCPUs (AMD EPYC, Intel Xeon).", "a r²SCAN search for a saddle in VASP, from an elastic band, with the guest's force constants and a descent to its ends, 5 runs (109 atoms): 6,014 to 19,228 s each on 32 vCPUs (AMD EPYC, Intel Xeon).", "PBEsol single points in VASP, with and without spin, 3 runs (108 to 109 atoms): 3,228 to 4,027 s each on 16 vCPUs (AMD EPYC, Intel Xeon).", "a search for single sites' forms with the learned potential PET-MAD-S 1.6, which only proposes structures (107 atoms): 116 s on 4 vCPUs (AMD EPYC).", "a search for single sites' forms with the learned potential PET-OMat-S 1.0, which only proposes structures (107 atoms): 89 s on 4 vCPUs (AMD EPYC).", "a r²SCAN relaxation in VASP (107 atoms): 1,714 s on 32 vCPUs (AMD EPYC).", "a search for the guest's forms at a vacancy with the learned potential PET-OMat-S 1.0, which only proposes structures (108 atoms): 121 s on 8 vCPUs (AMD EPYC).", "a search for the guest's forms at a vacancy with the learned potential PET-MAD-S 1.6, which only proposes structures (108 atoms): 268 s on 8 vCPUs (AMD EPYC)."]}